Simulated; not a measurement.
{"series": "Adsorption of aromatic rings on hydroxylated monoclinic ZrO₂(-111), with 4.5 bridging OH per nm²", "what_changes": "the ring", "about": "These values are gathered from the members' own records, and the series may have further members that aren't given here. A pair of members is compared in the methods that have both. The methods disagree on it if two put it in opposite orders, each by more than any stated margin, and it's otherwise too close to tell if one is within that margin. Signs are counted likewise. A percentage is null where the mean size is within the margin. Agreement between methods doesn't show that they're right.", "quantities": [{"quantity": "adsorption energy, in eV", "methods_and_checks": ["Plane-wave PAW DFT, with one adsorbate in a periodic slab's cell. A learned potential proposed the poses, r²SCAN+rVV10 relaxed the best, and the other functionals took its lowest structure, which they relaxed again on metals and left as it was elsewhere, so another form may be lower in them. Each value is for the lowest structure found in which the adsorbate stays whole, counted from the clean slab and the free adsorbate, and is negative for binding. A member that reacted in every start, or in effect in its lowest structure, is missing. Reactions weren't searched for and no barrier was calculated, so a member with no remark on a lower product may be only metastable too. Members can also differ in their cell, as each one's coverage shows, and unlike surfaces in their slab's thickness and in how fully they're ended."], "members": [{"member": "C6H6", "note": "0.8 per nm²; C partly bonded to the surface's Zr at 3.05 Å; its class is unchecked against measurements", "r²SCAN+rVV10": -0.78, "rev-vdW-DF2": -0.63, "RPBE-D3": -0.74, "HSE06-D3": -0.92, "ωB97M-V": -0.85}, {"member": "pyridine", "note": "0.8 per nm²; N bonded to the surface's Zr at 2.50 Å; its class is unchecked against measurements", "r²SCAN+rVV10": -1.19, "rev-vdW-DF2": -1.05, "RPBE-D3": -1.03, "HSE06-D3": -1.27, "ωB97M-V": -1.26}, {"member": "pyrrole", "note": "0.8 per nm²; C bonded to the surface's Zr at 2.88 Å, hydrogen-bonded; its class is unchecked against measurements", "r²SCAN+rVV10": -1.0, "rev-vdW-DF2": -0.87, "RPBE-D3": -0.9, "HSE06-D3": -1.08, "ωB97M-V": -1.03}, {"member": "imidazole", "note": "0.8 per nm²; N bonded to the surface's Zr at 2.40 Å; its class is unchecked against measurements", "r²SCAN+rVV10": -1.33, "rev-vdW-DF2": -1.18, "RPBE-D3": -1.11, "HSE06-D3": -1.38, "ωB97M-V": -1.41}, {"member": "triazole", "note": "0.8 per nm²; N bonded to the surface's Zr at 2.42 Å, hydrogen-bonded; its class is unchecked against measurements", "r²SCAN+rVV10": -1.46, "rev-vdW-DF2": -1.31, "RPBE-D3": -1.23, "HSE06-D3": -1.5, "ωB97M-V": -1.51}, {"member": "benzotriazole", "note": "0.8 per nm²; N bonded to the surface's Zr at 2.40 Å, hydrogen-bonded, with 1 Zr–O bond of the slab opened; the search also met a lower product of a reaction, at -2.10 eV in r²SCAN+rVV10; its class is unchecked against measurements", "r²SCAN+rVV10": -1.46, "rev-vdW-DF2": -1.34, "RPBE-D3": -1.31, "HSE06-D3": -1.58, "ωB97M-V": -1.41}], "agreement": {"margin": 0.05, "all methods": {"on_each_member's_sign": {"agree": 6, "disagree": 0}, "on_each_pair's_order": {"agree": 13, "disagree": 1, "too_close_to_tell": 1}}, "rev-vdW-DF2 against r²SCAN+rVV10": {"on_each_member's_sign": {"agree": 6, "disagree": 0}, "on_each_pair's_order": {"agree": 14, "disagree": 0, "too_close_to_tell": 1}, "mean_difference": 0.14, "mean_absolute_difference_as_percent_of_the_mean_size": 11.6, "mean_absolute_difference_in_changes_between_members_as_percent_of_their_mean_size": 4.5}, "RPBE-D3 against r²SCAN+rVV10": {"on_each_member's_sign": {"agree": 6, "disagree": 0}, "on_each_pair's_order": {"agree": 14, "disagree": 0, "too_close_to_tell": 1}, "mean_difference": 0.15, "mean_absolute_difference_as_percent_of_the_mean_size": 12.5, "mean_absolute_difference_in_changes_between_members_as_percent_of_their_mean_size": 26.8}, "HSE06-D3 against r²SCAN+rVV10": {"on_each_member's_sign": {"agree": 6, "disagree": 0}, "on_each_pair's_order": {"agree": 14, "disagree": 0, "too_close_to_tell": 1}, "mean_difference": -0.085, "mean_absolute_difference_as_percent_of_the_mean_size": 7.1, "mean_absolute_difference_in_changes_between_members_as_percent_of_their_mean_size": 14.4}, "ωB97M-V against r²SCAN+rVV10": {"on_each_member's_sign": {"agree": 6, "disagree": 0}, "on_each_pair's_order": {"agree": 13, "disagree": 0, "too_close_to_tell": 2}, "mean_difference": -0.0417, "mean_absolute_difference_as_percent_of_the_mean_size": 4.8, "mean_absolute_difference_in_changes_between_members_as_percent_of_their_mean_size": 16.1}}}]}